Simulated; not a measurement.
{"formula": "LaCuAl5", "space_group": "P4/mmm", "property": "Bader charges", "method": {"name": "r²SCAN, with Bader's analysis of the density", "program": "our DFT code", "known_error": "In our tests on over 100 crystals, our DFT code's and VASP's mean charges of an element differed by 0.01 e in the median, and by about 0.3 e at most, in perchlorates, where our DFT code's match a calculation with all the electrons."}, "notes": ["Sites are numbered by element in the order of the structure's list, and are given only where an element's atoms differ by 0.05 e or more.", "A Bader charge is not an oxidation state: in a salt it's usually smaller, and in an alloy it also counts how the atoms share the space.", "Our own script averages the atoms' charges, and gives any maximum of the density on a bond between two like atoms of a non-metal or metalloid to those atoms.", "Electrons between the atoms, as in an electride, count as an atom's unless the density has a maximum there."], "values": {"mean_charges_e": {"La": 0.88, "Cu": -2.19, "Al": 0.26}, "charges_of_unlike_sites_e": {"Al1": -0.16, "Al2": 0.37}, "mean_basin_volumes_Å3": {"La": 21.6, "Cu": 24.4, "Al": 17.6}}, "structure": {"cell": {"a": 4.368, "c": 7.023}, "sites": [["La", "1a", 0, 0, 0], ["Cu", "1b", 0, 0, 0.5], ["Al", "1c", 0.5, 0.5, 0], ["Al", "4i", 0, 0.5, 0.3088]], "relaxed_in": "r²SCAN", "starting_structure": "a guess, made by putting other elements into a known structure and scaling its cell"}, "ground_state": {"method": "r²SCAN", "program": "our DFT code", "energy_above_hull_meV_per_atom": 159, "magnetic_order": "none"}, "run_times": {"this_property": ["Our DFT code, r²SCAN single point with Bader charges (7 atoms, 640 k-points): 14 s on 4 vCPUs (AMD EPYC)."]}}